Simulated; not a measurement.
{"formula": "LiTlP2O7", "space_group": "P2_1", "property": "band gap", "method": {"name": "HSE06, without phonons or spin–orbit coupling, but for the values that name the coupling", "program": "dft", "known_error": "In our tests on crystals other than halides to which it gave 4 to 6 eV, HSE06 missed 14 measured band gaps by 0.4 eV on average, nearly always too narrow, and 28 edges of absorption by as much, either way."}, "notes": ["The change that spin–orbit coupling makes to the gap is from HSE06 made self-consistent with it.", "Coordinates of k are in the reciprocal axes of the conventional cell."], "values": {"band_gap_eV": 4.26, "gap_type": "indirect", "valence_top_at": "zone-boundary point k = (0.5, 0, −0.5)", "conduction_bottom_at": "Γ", "least_direct_gap_eV": 4.56, "least_direct_gap_at": "Γ", "band_gap_with_spin_orbit_eV": 4.26, "least_direct_gap_with_spin_orbit_eV": 4.56}, "structure": {"cell": {"a": 4.908, "b": 8.637, "c": 7.219, "beta": 110}, "sites": [["Li", "2a", 0.1867, 0, 0.1589], ["Tl", "2a", 0.2149, 0.3543, 0.2385], ["P", "2a", 0.1887, 0.0644, 0.5753], ["P", "2a", 0.4103, 0.6737, 0.0384], ["O", "2a", 0.0962, 0.5528, 0.3865], ["O", "2a", 0.1503, 0.1347, 0.3744], ["O", "2a", 0.2283, 0.5268, 0.0057], ["O", "2a", 0.227, 0.8207, 0.0046], ["O", "2a", 0.3321, 0.9063, 0.5943], ["O", "2a", 0.383, 0.1687, 0.0772], ["O", "2a", 0.3974, 0.184, 0.7308]], "relaxed_in": "r²SCAN", "starting_structure": "a guess, made by putting other elements into another crystal's structure, and relaxing or resizing it with learned potentials"}, "ground_state": {"method": "r²SCAN", "program": "dft", "energy_above_hull_meV_per_atom": 0, "band_gap_eV": 3.12, "band_gap_with_spin_orbit_eV": 3.12, "magnetic_order": "none"}, "run_times": {"this_property": ["HSE06 single point with band energies, 2 runs (22 atoms): 7 s (12 k-points, bands at 1 k-point) and 32 s (24 k-points, bands at 6 k-points) on 16 vCPUs.", "HSE06+SOC single point with band energies (22 atoms, 12 k-points, bands at 1 k-point): 2.0 min on 16 vCPUs (Intel Xeon).", "Together these used 42 vCPU-minutes."]}}